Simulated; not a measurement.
{"material": "amorphous Si₇₇Y₁₄Ta₉ oxide", "family": "silicate, aluminate and oxynitride glasses", "design": {"Al": 0, "Mg": 0, "Sr": 0, "La": 0, "Y": 14, "Sc": 0, "Ta": 9, "Ti": 0, "nitrogen": 0}, "nominal_atomic_percent": {"Si": 25.88, "Y": 4.71, "Ta": 3.02, "O": 66.39}, "method": "One small cell of this glass, which a learned potential quenched from the melt. r²SCAN in the DFT code relaxed the atoms without spin, in a cell whose volume the potential had set, and HSE06 was run on the result. A gap lies between a cell's highest filled and lowest empty levels at Γ, so tail and defect states count. The formation energy is from the elements' crystals and O₂ and N₂ molecules, with no correction. The quench is many orders of magnitude faster than any real melt's, and the glass has no hydrogen or pores, so a deposited film may be denser or lighter. This composition may crystallise or unmix when it is really melted.", "check_against_measurements": "None of these values has been checked against measurements.", "atoms_in_the_cell": {"O": 53, "Si": 21, "Ta": 2, "Y": 4}, "shows_crystalline_order": false, "formation_energy_ev_per_atom": -3.016, "r2scan_gap_ev": 4.503, "hse06_gap_ev": 5.723, "relaxation": {"converged": true, "steps": 9, "energy_change_ev": -0.112, "largest_force_left_ev_per_angstrom": 0.045}, "structure_from_the_learned_potential": {"cubic_cell_side_angstrom": 10.638, "positions_angstrom": {"O": [[9.175, 7.12, 0.024], [9.721, 1.1, 3.063], [6.223, 6.482, 6.789], [5.502, 5.134, 1.708], [5.062, 7.998, 1.938], [9.594, 6.814, 4.126], [0.142, 0.111, 0.883], [1.8, 3.672, 4.212], [4.659, 7.634, 8.806], [3.89, 7.661, 6.36], [1.112, 2.311, 1.978], [1.35, 8.168, 4.153], [4.17, 1.683, 6.872], [8.991, 2.613, 8.555], [9.79, 9.503, 4.454], [6.476, 2.67, 5.635], [8.229, 0.059, 7.077], [7.563, 3.842, 2.965], [2.513, 4.499, 1.823], [10.45, 1.375, 5.597], [10.404, 8.39, 2.106], [4.882, 5.743, 4.68], [5.953, 10.174, 3.043], [3.668, 6.386, 0.382], [5.908, 8.226, 4.844], [9.533, 4.592, 10.126], [0.785, 2.645, 9.727], [1.012, 8.61, 10.36], [10.078, 9.311, 8.384], [8.021, 10.578, 9.703], [6.487, 7.034, 0.217], [8.108, 6.023, 2.034], [2.155, 9.434, 1.993], [9.419, 2.369, 0.659], [5.633, 0.123, 5.503], [0.01, 6.731, 8.695], [6.818, 5.21, 9.255], [3.774, 9.961, 7.885], [5.832, 10.158, 0.429], [3.695, 9.525, 4.21], [1.985, 8.205, 8.016], [10.518, 4.487, 2.627], [6.703, 2.071, 0.266], [3.128, 1.602, 9.207], [7.647, 8.699, 1.712], [7.65, 8.31, 8.445], [2.838, 4.212, 9.791], [1.037, 5.882, 0.259], [4.233, 2.242, 4.427], [1.934, 3.188, 7.429], [5.692, 0.846, 8.823], [1.436, 0.16, 4.152], [9.032, 4.128, 5.252]], "Si": [[0.592, 8.271, 8.823], [5.223, 1.679, 5.596], [10.405, 1.482, 1.628], [2.23, 9.435, 3.615], [5.296, 9.646, 4.408], [0.759, 9.281, 1.144], [8.483, 9.768, 8.339], [2.52, 5.232, 0.374], [10.276, 6.049, 10.108], [6.103, 9.272, 1.732], [5.189, 6.983, 5.623], [6.619, 0.658, 10.164], [10.417, 0.367, 4.355], [7.97, 7.276, 1.061], [4.196, 0.817, 8.276], [2.193, 2.941, 8.976], [3.574, 8.351, 7.792], [5.091, 6.585, 1.125], [10.388, 8.146, 3.734], [9.869, 2.98, 9.808], [1.351, 3.759, 2.698]], "Ta": [[9.012, 4.971, 3.63], [6.428, 6.879, 8.616]], "Y": [[2.105, 2.193, 5.595], [5.477, 3.999, 3.722], [8.527, 2.146, 6.532], [7.308, 4.045, 0.628]]}}, "structure_relaxed_by_dft": {"cubic_cell_side_angstrom": 10.638, "positions_angstrom": {"O": [[9.158, 7.13, 0.02], [9.737, 1.043, 3.025], [6.203, 6.522, 6.789], [5.473, 5.123, 1.708], [5.066, 7.995, 1.964], [9.63, 6.799, 4.117], [0.167, 0.094, 0.82], [1.802, 3.652, 4.189], [4.637, 7.587, 8.785], [3.883, 7.692, 6.346], [1.128, 2.271, 1.963], [1.368, 8.176, 4.151], [4.163, 1.649, 6.877], [9.021, 2.622, 8.564], [9.803, 9.496, 4.483], [6.48, 2.636, 5.658], [8.244, 0.101, 7.103], [7.557, 3.844, 2.971], [2.493, 4.477, 1.806], [10.428, 1.397, 5.56], [10.422, 8.423, 2.127], [4.887, 5.724, 4.692], [5.953, 10.188, 3.034], [3.637, 6.408, 0.426], [5.887, 8.197, 4.79], [9.506, 4.601, 10.145], [0.816, 2.727, 9.758], [1.019, 8.551, 10.373], [10.088, 9.337, 8.407], [8.018, 10.592, 9.724], [6.457, 7.026, 0.213], [8.085, 6.037, 2.039], [2.172, 9.443, 1.984], [9.438, 2.346, 0.642], [5.645, 0.095, 5.515], [10.627, 6.735, 8.695], [6.842, 5.216, 9.226], [3.789, 9.947, 7.934], [5.807, 10.162, 0.425], [3.692, 9.555, 4.208], [1.966, 8.209, 8.008], [10.508, 4.435, 2.616], [6.699, 2.073, 0.293], [3.138, 1.621, 9.221], [7.641, 8.716, 1.687], [7.642, 8.343, 8.452], [2.886, 4.242, 9.774], [1.018, 5.845, 0.244], [4.238, 2.221, 4.448], [1.937, 3.194, 7.433], [5.699, 0.863, 8.844], [1.44, 0.171, 4.146], [9.051, 4.154, 5.226]], "Si": [[0.578, 8.265, 8.828], [5.22, 1.652, 5.609], [10.419, 1.447, 1.602], [2.231, 9.446, 3.609], [5.299, 9.639, 4.4], [0.777, 9.272, 1.141], [8.491, 9.795, 8.353], [2.514, 5.229, 0.367], [10.254, 6.052, 10.109], [6.098, 9.273, 1.725], [5.167, 6.986, 5.611], [6.617, 0.663, 10.181], [10.42, 0.355, 4.344], [7.942, 7.272, 1.059], [4.202, 0.823, 8.298], [2.22, 2.967, 8.976], [3.561, 8.347, 7.795], [5.078, 6.585, 1.14], [10.404, 8.148, 3.754], [9.884, 2.998, 9.819], [1.351, 3.715, 2.681]], "Ta": [[9.021, 4.969, 3.622], [6.43, 6.888, 8.605]], "Y": [[2.095, 2.182, 5.59], [5.477, 3.975, 3.736], [8.545, 2.192, 6.535], [7.275, 4.074, 0.627]]}}, "run_times": ["a learned potential's quench at 7 K/ps in LAMMPS, 4 melts to a run, 4 runs (399 to 401 atoms): 3,135 to 3,572 s each on 4 vCPUs (AMD EPYC).", "a learned potential's quench of 6 small cells in LAMMPS (80 atoms): 226 s on 4 vCPUs (AMD EPYC).", "r²SCAN relaxation, 6 runs (78 to 81 atoms): 29 to 68 s each on 16 vCPUs (AMD EPYC, Intel Xeon).", "r²SCAN single point, 6 runs (78 to 81 atoms): 5 to 13 s each on 16 vCPUs (AMD EPYC, Intel Xeon).", "HSE06 single point, 6 runs (78 to 81 atoms): 12 to 39 s each on 16 vCPUs (AMD EPYC, Intel Xeon)."]}